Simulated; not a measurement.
{"formula": "TaWSe4", "space_group": "P-6m2", "property": "orbital make-up of the electronic states", "method": {"name": "r²SCAN+rVV10, with Löwdin's projections of the states", "program": "our DFT code", "known_error": "In our tests on 61 crystals, our DFT code and VASP agreed within 0.05 eV on a centre and 1 point on a share nine times in ten, but another choice of orbitals often changes a share by 10 to 60% of itself, and typically moves a centre by 0.1 eV, or by 0.3 for an early metal's d and 0.7 for a metal's p."}, "notes": ["Our DFT code projects the states on free atoms' orbitals, made orthogonal by Löwdin's method, and our own script averages over energy, so counts and shares are approximate.", "A shell's centre is the mean energy of the middle 80% of its filled states, over all its element's atoms, and its marks are the means around their 10% and 90% points. Its count includes its share of the bonds, so a formally empty shell has one too.", "Energies are from the Fermi level, and states are counted down to −17 eV. A shell may have gaps between its marks, so its centre is a mean and needn't be a level. Weight in a distant band can pull a mark far out, and the centre too.", "Densities of states are of both spins, and are converged to about 5%, except beside narrow peaks and in dips. Those at the Fermi level are averaged over about 0.1 eV, so beside a steep edge they take in its tail.", "The rest of the states lies in shells that aren't named, such as most elements' outer s, or in no orbital, as between the atoms. Most metals' empty p shells aren't projected on, so their neighbours' counts and shares take in part of that weight.", "These states are calculated without spin–orbit coupling, which would split Se 4p, Ta 5d and W 5d.", "The remaining notes are on the crystal's structure and ground state.", "The magnetic orders were compared without spin–orbit coupling, which is strong on Ta, and can change which is lowest.", "r²SCAN+rVV10 can give a metal moments that are too large, or that the real one lacks, and can choose the wrong order."], "caution": "The crystal's structure or ground state is in some doubt; see the notes after the results.", "values": {"filled_shells": {"Ta 5d": {"electrons_per_atom": 3.9, "centre_eV": null, "lower_mark_eV": null, "upper_mark_eV": -0.5}, "W 5d": {"electrons_per_atom": 5.0, "centre_eV": -3.02, "lower_mark_eV": null, "upper_mark_eV": -0.8}, "Se 4p": {"electrons_per_atom": 4.3, "centre_eV": -3.36, "lower_mark_eV": -5.7, "upper_mark_eV": -1.4}}, "states_at_the_fermi_level_per_eV_per_atom": 0.25, "mean_states_per_eV_per_atom_in_ranges_from_the_fermi_level": {"−1.5 to 0 eV": 0.51, "−0.3 to 0 eV": 0.24, "0 to 0.3 eV": 0.27, "0 to 1.5 eV": 0.12}, "shares_at_the_fermi_level_percent": {"Ta 5d": 64, "Se 4p": 23, "W 5d": 7, "the rest": 7}, "states_at_the_fermi_level_per_eV_per_atom_of_its_element": {"Ta 5d": 0.96, "W 5d": 0.099, "Se 4p": 0.088}}, "structure": {"cell": {"a": 3.377, "c": 13.055}, "sites": [["Ta", "1a", 0, 0, 0], ["W", "1d", "1/3", "2/3", 0.5], ["Se", "2g", 0, 0, 0.3745], ["Se", "2h", "1/3", "2/3", 0.1295]], "relaxed_in": "r²SCAN+rVV10", "starting_structure": "a guess, made by putting other elements into a structure that a learned potential had relaxed, and scaling its cell"}, "ground_state": {"method": "r²SCAN+rVV10", "program": "our DFT code", "energy_above_hull_meV_per_atom": 15, "magnetic_order": "ferromagnetic", "kind_of_order_is_decided_in_this_method": false}, "notes_on_the_results": {"notes": ["Part of Ta 5d lies far down, among the s bands, which pull its lower mark down to −8.9 eV, and can pull its centre too, which comes out at −3.01 eV, so neither is given as a value.", "Part of W 5d lies far down, among the s bands, which pull its lower mark down to −7.9 eV, so that isn't given as a value.", "Within 1.5 eV of the Fermi level the density of states, per eV and atom and averaged over about 0.1 eV, is highest (0.84) at −1.05 eV. Within 1.5 eV of the Fermi level it is lowest (0.027) at +1.15 eV.", "The remaining notes are on the crystal's structure and ground state.", "Another structure of this formula, one from our own calculations in space group Pm, lies 15 meV per atom below the crystal.", "The magnetic order is undecided, since the lowest states are too close to rank with confidence."]}, "run_times": {"this_property": ["Our DFT code, r²SCAN+rVV10 single point with density of states, 2 runs (6 atoms, 2,420-point k-mesh for the density of states, spin-polarised): 61 s (432 k-points) and 1.7 min (1,296 k-points) on 16 vCPUs (Intel Xeon)."]}}